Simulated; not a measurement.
{"series": "Thermal ALD on Ru(10-15) from Ru(C2H5)Cp(CO)2", "what_changes": "the co-reactant", "about": "These values are gathered from the members' own records, and the series may have further members that aren't given here. A pair of members is compared in the methods that have both. The methods disagree on it if two put it in opposite orders, each by more than any stated margin, and it's otherwise too close to tell if one is within that margin. Signs are counted likewise. A percentage is null where the mean size is within the margin. Agreement between methods doesn't show that they're right.", "quantities": [{"quantity": "the lowest temperature at which the film grows, limited or not, in K", "methods_and_checks": ["Our own mean-field simulations of thermal ALD on one face of the film, every 25 °C from 50 to 650 °C, with rate constants from plane-wave DFT: rev-vdW-DF2's structures and vibrations, and each functional's single points. Doses are 10 Pa of the precursor for 2 s and 100 Pa of each co-reactant for 10 s. optB88-vdW is close kin to rev-vdW-DF2, and RPBE has no dispersion, which can give a molecule a false barrier to landing. The model has only the film's own surface and buries free carbon only where a quantity says so, so it can miss the decomposition that ends a real window. It assumes that by-products never return, so that an uphill cycle can run, that a dose of Si or B limits itself, and that just one layer of a compound film can react in a cycle, and mixes freely. It also assumes that H and a co-reactant's own species don't crowd the precursor's, though in DFT's layers they do. Many windows rest on that, so a note gives rev-vdW-DF2's value with shared crowding where it differs. Each cycle has its own list of steps, whose choice can change a carbon-bearing precursor's growth hundreds of times, and decide whether there is any. A full layer can jam, since a step's products need their whole size in it, which can give a false lack of growth. Growth can be very sensitive to those sizes: making one residue 7% smaller cut one cycle's a hundredfold, and giving fragments that differ only in H their own sizes, in place of one, moved some onsets by over 200 K, in several functionals alike. Growth counts as the film's where it's near its composition, the precursor doesn't go on depositing with its residues, and no one foreign solid stays favoured, with over one atom a nm² of its foreign elements on the face, through all the doses (in unlimited growth, the precursor's) of the last cycle, or of most of the last ones where they swing. One usually is after some dose, so a real film may be impure. Growth doesn't count as self-limited where a longer dose of the precursor, or of a co-reactant with Al or Zn, was found to raise the deposit steeply, to several layers. All four functionals put every checked deposition from a halide, a carbonyl or RuO4 too far uphill, by about half of its enthalpy's mean size, so a lack of growth, or etching, may be false even where they agree. This model missed our pass mark against published processes (70% of each outcome right, and temperatures within 50 K, better than guessing their median and 75% in order). So did an earlier version, whose cases guided its changes. It ran at its own doses, on flat faces, and is fitted to no case, but wasn't built blind to any. Growth counted, self-limited or not, at any temperature that the paper tried, unless one foreign solid stayed favoured. The figures are rev-vdW-DF2's. Its new cases are too few for a pass. Of 6 processes that grew the metal, it grew it in 3, but all of those are just old cases with one more dose. In 6 that grew an oxide or a nitride, it grew no metal, but nothing else either. For 7 precursors, its temperatures of decomposition were a mean 219 K from the published ones (42% of the absolute temperature; +162 K with its sign), or 120 K (23%; +40 K) if their carbon can become graphite, against 85 K for guessing their median. Many of the published ones are only upper bounds, and one is disputed. On the old cases, which are no test of the changes, it grew the metal in 19 of the 24 that did (RPBE in 4, and rev-vdW-DF2 in 2 if every adsorbate crowds every other), and wrongly in 3 of the 11 that didn't. It was off by 78 K (16%; +58 K) in 18 lowest reported temperatures of growth, against 47 K for guessing, and by 267 K (50%; +255 K) in 8 of decomposition, or 126 K (24%; +37 K) with graphite, against 86 K. Temperatures outside 50 to 650 °C count as those ends, and without graphite 9 of the 15 precursors didn't decompose below 650 °C. Most of the processes that grew the metal burn the ligands of Ru, Rh or Ir, and none confirms the model's growth from a chloride, or of a silicide or an aluminide. The model also missed our pass mark on published processes for Co, Cu, Ni, Pt, W and four nitrides, with no silicide or aluminide among them. They were listed beforehand, but the model was then changed after runs on closely related cycles, and a few weren't calculated. In rev-vdW-DF2 it grew the metal in 13 of 15 that did (7 if every adsorbate crowds every other, and 4 in RPBE), though two of those were only a Cu precursor's own decomposition. The count stayed at 13 until more of nitrogen's steps were added, which made it 14, but that came after these results had been seen, so the gain is no test. It grew the metal in just 2 of 12 more that had been set aside as poorer tests. It grew a conducting nitride in 2 of 10 that did, and only from 450 °C. Of 28 that gave an oxide, another nitride or nothing, it wrongly grew the conductor in 11 (4 with that crowding), and nothing in 14. With O₂ or O₃ as the only co-reactant, all 12 processes of Co, Cu, Ni and W really gave oxides, but it gave the metal in 7. It was off by a mean 122 K (23% of the absolute temperature; +89 K with its sign) in 11 lowest reported temperatures of growth, most of all on the nitrides, against 79 K for guessing their median. In 11 temperatures of decomposition, many only bounds and none on Cu or Ni, it was off by 264 K (51%; +264 K), or 135 K (26%; +84 K) with graphite, against 66 K. Those figures count as 650 °C the 2 that didn't grow below that, and the 7 that didn't decompose (1 with graphite)."], "members": [{"member": "CH3OH", "note": "None up to 923 K in rev-vdW-DF2, r²SCAN+rVV10, optB88-vdW and RPBE. In the model all sites are alike, and each fragment and top has the best place that was found, so on this face every site can act as the step's edge, and the terraces have no paths of their own. As the precursor lands, a ligand already lets go of much of its hold on the metal, so its binding includes that, and its first barriers aren't those of the whole molecule. Whether a search finds such a form is partly chance, and can make similar precursors' binding differ by over 2 eV. The precursor's carbon has no sink in the model's main runs, so any that stays shuts the face, and limits the growth by assumption. A lack of deposition by the precursor alone, or a window's upper end, is therefore no sign that it's stable. In the other limit, if its carbon can also become graphite with no barrier, which may be too easy, the precursor alone first goes on depositing at 300 °C in rev-vdW-DF2. Only bare C atoms and chains become graphite, so any other fragments can jam the face, and delay that by over 100 K."}, {"member": "H2", "note": "None up to 923 K in rev-vdW-DF2, r²SCAN+rVV10, optB88-vdW and RPBE. The cycles already deposit from 923 K in rev-vdW-DF2 (solid C), 923 K in r²SCAN+rVV10 (solid C) and 848 K in optB88-vdW (solid C), and only the favouring of that solid keeps this from counting. How much of it would form wasn't calculated. In the model all sites are alike, and each fragment and top has the best place that was found, so on this face every site can act as the step's edge, and the terraces have no paths of their own. As the precursor lands, a ligand already lets go of much of its hold on the metal, so its binding includes that, and its first barriers aren't those of the whole molecule. Whether a search finds such a form is partly chance, and can make similar precursors' binding differ by over 2 eV. The precursor's carbon has no sink in the model's main runs, so any that stays shuts the face, and limits the growth by assumption. A lack of deposition by the precursor alone, or a window's upper end, is therefore no sign that it's stable. In the other limit, if its carbon can also become graphite with no barrier, which may be too easy, the precursor alone first goes on depositing at 300 °C in rev-vdW-DF2. Only bare C atoms and chains become graphite, so any other fragments can jam the face, and delay that by over 100 K."}, {"member": "H2O", "note": "With shared crowding, 623 K. At 300 °C rev-vdW-DF2 favours solid C after Ru(C2H5)Cp(CO)2, by 0.07 eV an atom; and RuO2 after H2O, by 0.13 eV an atom. The model keeps such atoms on top, for another dose to remove, so a real film may be less pure, or that solid. In the model all sites are alike, and each fragment and top has the best place that was found, so on this face every site can act as the step's edge, and the terraces have no paths of their own. As the precursor lands, a ligand already lets go of much of its hold on the metal, so its binding includes that, and its first barriers aren't those of the whole molecule. Whether a search finds such a form is partly chance, and can make similar precursors' binding differ by over 2 eV. The precursor's carbon has no sink in the model's main runs, so any that stays shuts the face, and limits the growth by assumption. A lack of deposition by the precursor alone, or a window's upper end, is therefore no sign that it's stable. In the other limit, if its carbon can also become graphite with no barrier, which may be too easy, the precursor alone first goes on depositing at 300 °C in rev-vdW-DF2. Only bare C atoms and chains become graphite, so any other fragments can jam the face, and delay that by over 100 K.", "rev-vdW-DF2": 473.0, "r²SCAN+rVV10": 523.0, "optB88-vdW": 473.0, "RPBE": 598.0}, {"member": "HCOOH", "note": "With shared crowding, 673 K. At 325 °C rev-vdW-DF2 favours solid C after Ru(C2H5)Cp(CO)2, by 0.59 eV an atom. The model keeps such atoms on top, for another dose to remove, so a real film may be less pure, or that solid. In the model all sites are alike, and each fragment and top has the best place that was found, so on this face every site can act as the step's edge, and the terraces have no paths of their own. As the precursor lands, a ligand already lets go of much of its hold on the metal, so its binding includes that, and its first barriers aren't those of the whole molecule. Whether a search finds such a form is partly chance, and can make similar precursors' binding differ by over 2 eV. The precursor's carbon has no sink in the model's main runs, so any that stays shuts the face, and limits the growth by assumption. A lack of deposition by the precursor alone, or a window's upper end, is therefore no sign that it's stable. In the other limit, if its carbon can also become graphite with no barrier, which may be too easy, the precursor alone first goes on depositing at 300 °C in rev-vdW-DF2. Only bare C atoms and chains become graphite, so any other fragments can jam the face, and delay that by over 100 K. At 250 °C in rev-vdW-DF2; 225 °C in optB88-vdW the cycles don't settle, but swing, and their mean is given. Such swings need the model's uniform layer, and may not be real.", "rev-vdW-DF2": 523.0, "r²SCAN+rVV10": 573.0, "optB88-vdW": 498.0, "RPBE": 448.0}, {"member": "N2H4", "note": "With shared crowding, 773 K. The cycles already deposit from 673 K in rev-vdW-DF2 (solid C), 698 K in r²SCAN+rVV10 (solid C) and 673 K in optB88-vdW (solid C), and only the favouring of that solid keeps this from counting. How much of it would form wasn't calculated. In the model all sites are alike, and each fragment and top has the best place that was found, so on this face every site can act as the step's edge, and the terraces have no paths of their own. As the precursor lands, a ligand already lets go of much of its hold on the metal, so its binding includes that, and its first barriers aren't those of the whole molecule. Whether a search finds such a form is partly chance, and can make similar precursors' binding differ by over 2 eV. The precursor's carbon has no sink in the model's main runs, so any that stays shuts the face, and limits the growth by assumption. A lack of deposition by the precursor alone, or a window's upper end, is therefore no sign that it's stable. In the other limit, if its carbon can also become graphite with no barrier, which may be too easy, the precursor alone first goes on depositing at 300 °C in rev-vdW-DF2. Only bare C atoms and chains become graphite, so any other fragments can jam the face, and delay that by over 100 K.", "rev-vdW-DF2": 698.0, "r²SCAN+rVV10": 723.0, "optB88-vdW": 698.0, "RPBE": 673.0}, {"member": "NH3", "note": "With shared crowding, 898 K. The cycles already deposit from 723 K in rev-vdW-DF2 (solid C), 748 K in r²SCAN+rVV10 (solid C) and 698 K in optB88-vdW (solid C), and only the favouring of that solid keeps this from counting. How much of it would form wasn't calculated. In the model all sites are alike, and each fragment and top has the best place that was found, so on this face every site can act as the step's edge, and the terraces have no paths of their own. As the precursor lands, a ligand already lets go of much of its hold on the metal, so its binding includes that, and its first barriers aren't those of the whole molecule. Whether a search finds such a form is partly chance, and can make similar precursors' binding differ by over 2 eV. The precursor's carbon has no sink in the model's main runs, so any that stays shuts the face, and limits the growth by assumption. A lack of deposition by the precursor alone, or a window's upper end, is therefore no sign that it's stable. In the other limit, if its carbon can also become graphite with no barrier, which may be too easy, the precursor alone first goes on depositing at 300 °C in rev-vdW-DF2. Only bare C atoms and chains become graphite, so any other fragments can jam the face, and delay that by over 100 K.", "rev-vdW-DF2": 773.0, "r²SCAN+rVV10": 773.0, "optB88-vdW": 748.0, "RPBE": 673.0}, {"member": "O2", "note": "With shared crowding, 548 K. At 300 °C rev-vdW-DF2 favours solid C after Ru(C2H5)Cp(CO)2, by 0.06 eV an atom; and RuO2 after O2, by 0.68 eV an atom. The model keeps such atoms on top, for another dose to remove, so a real film may be less pure, or that solid. In the model all sites are alike, and each fragment and top has the best place that was found, so on this face every site can act as the step's edge, and the terraces have no paths of their own. As the precursor lands, a ligand already lets go of much of its hold on the metal, so its binding includes that, and its first barriers aren't those of the whole molecule. Whether a search finds such a form is partly chance, and can make similar precursors' binding differ by over 2 eV. The precursor's carbon has no sink in the model's main runs, so any that stays shuts the face, and limits the growth by assumption. A lack of deposition by the precursor alone, or a window's upper end, is therefore no sign that it's stable. In the other limit, if its carbon can also become graphite with no barrier, which may be too easy, the precursor alone first goes on depositing at 300 °C in rev-vdW-DF2. Only bare C atoms and chains become graphite, so any other fragments can jam the face, and delay that by over 100 K. RuO2 or RuO3 leaves as fast as its vapour pressure in the model allows at 550 to 650 °C in rev-vdW-DF2; 600 to 650 °C in r²SCAN+rVV10; 525 to 650 °C in optB88-vdW; 400 to 575 °C in RPBE. That rate is an upper bound, and the pressure can be several powers of ten off, so any etching, onset or end of growth there is unsure. Up to 400 °C the film is etched as RuO4 in only some functionals (275 to 400 °C in RPBE), so that may be their error. Near or below the simulated amounts of O*, DFT's layers rebuild the face or react, so their saturation is unsure, and a real face may go on reacting.", "rev-vdW-DF2": 448.0, "r²SCAN+rVV10": 473.0, "optB88-vdW": 473.0, "RPBE": 473.0}, {"member": "O2 and then H2", "note": "With shared crowding, 498 K. At 275 °C rev-vdW-DF2 favours solid C after Ru(C2H5)Cp(CO)2, by 0.56 eV an atom; and RuO2 after O2, by 0.70 eV an atom. The model keeps such atoms on top, for another dose to remove, so a real film may be less pure, or that solid. In the model all sites are alike, and each fragment and top has the best place that was found, so on this face every site can act as the step's edge, and the terraces have no paths of their own. As the precursor lands, a ligand already lets go of much of its hold on the metal, so its binding includes that, and its first barriers aren't those of the whole molecule. Whether a search finds such a form is partly chance, and can make similar precursors' binding differ by over 2 eV. The precursor's carbon has no sink in the model's main runs, so any that stays shuts the face, and limits the growth by assumption. A lack of deposition by the precursor alone, or a window's upper end, is therefore no sign that it's stable. In the other limit, if its carbon can also become graphite with no barrier, which may be too easy, the precursor alone first goes on depositing at 300 °C in rev-vdW-DF2. Only bare C atoms and chains become graphite, so any other fragments can jam the face, and delay that by over 100 K. RuO2 or RuO3 leaves as fast as its vapour pressure in the model allows at 550 to 650 °C in rev-vdW-DF2; 600 to 650 °C in r²SCAN+rVV10; 525 to 650 °C in optB88-vdW; 400 to 575 °C in RPBE. That rate is an upper bound, and the pressure can be several powers of ten off, so any etching, onset or end of growth there is unsure. Up to 400 °C the film is etched as RuO4 in only some functionals (275 to 400 °C in RPBE), so that may be their error.", "rev-vdW-DF2": 423.0, "r²SCAN+rVV10": 448.0, "optB88-vdW": 448.0, "RPBE": 423.0}, {"member": "O3", "note": "With shared crowding, 548 K. At 300 °C rev-vdW-DF2 favours solid C after Ru(C2H5)Cp(CO)2, by 0.06 eV an atom; and RuO2 after O3, by 0.68 eV an atom. The model keeps such atoms on top, for another dose to remove, so a real film may be less pure, or that solid. In the model all sites are alike, and each fragment and top has the best place that was found, so on this face every site can act as the step's edge, and the terraces have no paths of their own. As the precursor lands, a ligand already lets go of much of its hold on the metal, so its binding includes that, and its first barriers aren't those of the whole molecule. Whether a search finds such a form is partly chance, and can make similar precursors' binding differ by over 2 eV. The precursor's carbon has no sink in the model's main runs, so any that stays shuts the face, and limits the growth by assumption. A lack of deposition by the precursor alone, or a window's upper end, is therefore no sign that it's stable. In the other limit, if its carbon can also become graphite with no barrier, which may be too easy, the precursor alone first goes on depositing at 300 °C in rev-vdW-DF2. Only bare C atoms and chains become graphite, so any other fragments can jam the face, and delay that by over 100 K. RuO2 or RuO3 leaves as fast as its vapour pressure in the model allows at 550 to 650 °C in rev-vdW-DF2; 600 to 650 °C in r²SCAN+rVV10; 525 to 650 °C in optB88-vdW; 400 to 600 °C in RPBE. That rate is an upper bound, and the pressure can be several powers of ten off, so any etching, onset or end of growth there is unsure. Up to 400 °C the film is etched as RuO4 in only some functionals (275 to 400 °C in RPBE), so that may be their error. Near or below the simulated amounts of O*, DFT's layers rebuild the face or react, so their saturation is unsure, and a real face may go on reacting.", "rev-vdW-DF2": 448.0, "r²SCAN+rVV10": 473.0, "optB88-vdW": 473.0, "RPBE": 473.0}, {"member": "O3 and then H2", "note": "With shared crowding, 498 K. At 275 °C rev-vdW-DF2 favours solid C after Ru(C2H5)Cp(CO)2, by 0.56 eV an atom; and RuO2 after O3, by 0.70 eV an atom. The model keeps such atoms on top, for another dose to remove, so a real film may be less pure, or that solid. In the model all sites are alike, and each fragment and top has the best place that was found, so on this face every site can act as the step's edge, and the terraces have no paths of their own. As the precursor lands, a ligand already lets go of much of its hold on the metal, so its binding includes that, and its first barriers aren't those of the whole molecule. Whether a search finds such a form is partly chance, and can make similar precursors' binding differ by over 2 eV. The precursor's carbon has no sink in the model's main runs, so any that stays shuts the face, and limits the growth by assumption. A lack of deposition by the precursor alone, or a window's upper end, is therefore no sign that it's stable. In the other limit, if its carbon can also become graphite with no barrier, which may be too easy, the precursor alone first goes on depositing at 300 °C in rev-vdW-DF2. Only bare C atoms and chains become graphite, so any other fragments can jam the face, and delay that by over 100 K. RuO2 or RuO3 leaves as fast as its vapour pressure in the model allows at 550 to 650 °C in rev-vdW-DF2; 600 to 650 °C in r²SCAN+rVV10; 525 to 650 °C in optB88-vdW; 400 to 600 °C in RPBE. That rate is an upper bound, and the pressure can be several powers of ten off, so any etching, onset or end of growth there is unsure. Up to 400 °C the film is etched as RuO4 in only some functionals (275 to 400 °C in RPBE), so that may be their error.", "rev-vdW-DF2": 423.0, "r²SCAN+rVV10": 448.0, "optB88-vdW": 448.0, "RPBE": 423.0}], "agreement": {"margin": 25.0, "all methods but RPBE": {"on_each_member's_sign": {"agree": 8, "disagree": 0}, "on_each_pair's_order": {"agree": 15, "disagree": 0, "too_close_to_tell": 13}}, "all methods": {"on_each_member's_sign": {"agree": 8, "disagree": 0}, "on_each_pair's_order": {"agree": 12, "disagree": 1, "too_close_to_tell": 15}}, "r²SCAN+rVV10 against rev-vdW-DF2": {"on_each_member's_sign": {"agree": 8, "disagree": 0}, "on_each_pair's_order": {"agree": 20, "disagree": 0, "too_close_to_tell": 8}, "mean_difference": 28.1, "mean_absolute_difference_as_percent_of_the_mean_size": 5.3, "mean_absolute_difference_in_changes_between_members_as_percent_of_their_mean_size": 11.7}, "optB88-vdW against rev-vdW-DF2": {"on_each_member's_sign": {"agree": 8, "disagree": 0}, "on_each_pair's_order": {"agree": 15, "disagree": 0, "too_close_to_tell": 13}, "mean_difference": 6.25, "mean_absolute_difference_as_percent_of_the_mean_size": 3.6, "mean_absolute_difference_in_changes_between_members_as_percent_of_their_mean_size": 17.2}, "RPBE against rev-vdW-DF2": {"on_each_member's_sign": {"agree": 8, "disagree": 0}, "on_each_pair's_order": {"agree": 14, "disagree": 1, "too_close_to_tell": 13}, "mean_difference": -3.12, "mean_absolute_difference_as_percent_of_the_mean_size": 8.9, "mean_absolute_difference_in_changes_between_members_as_percent_of_their_mean_size": 54.6}}}, {"quantity": "the width of the film's window of self-limited growth up to 400 °C, in K (25 for each temperature in it)", "methods_and_checks": ["Our own mean-field simulations of thermal ALD on one face of the film, every 25 °C from 50 to 650 °C, with rate constants from plane-wave DFT: rev-vdW-DF2's structures and vibrations, and each functional's single points. Doses are 10 Pa of the precursor for 2 s and 100 Pa of each co-reactant for 10 s. optB88-vdW is close kin to rev-vdW-DF2, and RPBE has no dispersion, which can give a molecule a false barrier to landing. The model has only the film's own surface and buries free carbon only where a quantity says so, so it can miss the decomposition that ends a real window. It assumes that by-products never return, so that an uphill cycle can run, that a dose of Si or B limits itself, and that just one layer of a compound film can react in a cycle, and mixes freely. It also assumes that H and a co-reactant's own species don't crowd the precursor's, though in DFT's layers they do. Many windows rest on that, so a note gives rev-vdW-DF2's value with shared crowding where it differs. Each cycle has its own list of steps, whose choice can change a carbon-bearing precursor's growth hundreds of times, and decide whether there is any. A full layer can jam, since a step's products need their whole size in it, which can give a false lack of growth. Growth can be very sensitive to those sizes: making one residue 7% smaller cut one cycle's a hundredfold, and giving fragments that differ only in H their own sizes, in place of one, moved some onsets by over 200 K, in several functionals alike. Growth counts as the film's where it's near its composition, the precursor doesn't go on depositing with its residues, and no one foreign solid stays favoured, with over one atom a nm² of its foreign elements on the face, through all the doses (in unlimited growth, the precursor's) of the last cycle, or of most of the last ones where they swing. One usually is after some dose, so a real film may be impure. Growth doesn't count as self-limited where a longer dose of the precursor, or of a co-reactant with Al or Zn, was found to raise the deposit steeply, to several layers. All four functionals put every checked deposition from a halide, a carbonyl or RuO4 too far uphill, by about half of its enthalpy's mean size, so a lack of growth, or etching, may be false even where they agree. This model missed our pass mark against published processes (70% of each outcome right, and temperatures within 50 K, better than guessing their median and 75% in order). So did an earlier version, whose cases guided its changes. It ran at its own doses, on flat faces, and is fitted to no case, but wasn't built blind to any. Growth counted, self-limited or not, at any temperature that the paper tried, unless one foreign solid stayed favoured. The figures are rev-vdW-DF2's. Its new cases are too few for a pass. Of 6 processes that grew the metal, it grew it in 3, but all of those are just old cases with one more dose. In 6 that grew an oxide or a nitride, it grew no metal, but nothing else either. For 7 precursors, its temperatures of decomposition were a mean 219 K from the published ones (42% of the absolute temperature; +162 K with its sign), or 120 K (23%; +40 K) if their carbon can become graphite, against 85 K for guessing their median. Many of the published ones are only upper bounds, and one is disputed. On the old cases, which are no test of the changes, it grew the metal in 19 of the 24 that did (RPBE in 4, and rev-vdW-DF2 in 2 if every adsorbate crowds every other), and wrongly in 3 of the 11 that didn't. It was off by 78 K (16%; +58 K) in 18 lowest reported temperatures of growth, against 47 K for guessing, and by 267 K (50%; +255 K) in 8 of decomposition, or 126 K (24%; +37 K) with graphite, against 86 K. Temperatures outside 50 to 650 °C count as those ends, and without graphite 9 of the 15 precursors didn't decompose below 650 °C. Most of the processes that grew the metal burn the ligands of Ru, Rh or Ir, and none confirms the model's growth from a chloride, or of a silicide or an aluminide. The model also missed our pass mark on published processes for Co, Cu, Ni, Pt, W and four nitrides, with no silicide or aluminide among them. They were listed beforehand, but the model was then changed after runs on closely related cycles, and a few weren't calculated. In rev-vdW-DF2 it grew the metal in 13 of 15 that did (7 if every adsorbate crowds every other, and 4 in RPBE), though two of those were only a Cu precursor's own decomposition. The count stayed at 13 until more of nitrogen's steps were added, which made it 14, but that came after these results had been seen, so the gain is no test. It grew the metal in just 2 of 12 more that had been set aside as poorer tests. It grew a conducting nitride in 2 of 10 that did, and only from 450 °C. Of 28 that gave an oxide, another nitride or nothing, it wrongly grew the conductor in 11 (4 with that crowding), and nothing in 14. With O₂ or O₃ as the only co-reactant, all 12 processes of Co, Cu, Ni and W really gave oxides, but it gave the metal in 7. It was off by a mean 122 K (23% of the absolute temperature; +89 K with its sign) in 11 lowest reported temperatures of growth, most of all on the nitrides, against 79 K for guessing their median. In 11 temperatures of decomposition, many only bounds and none on Cu or Ni, it was off by 264 K (51%; +264 K), or 135 K (26%; +84 K) with graphite, against 66 K. Those figures count as 650 °C the 2 that didn't grow below that, and the 7 that didn't decompose (1 with graphite)."], "members": [{"member": "CH3OH", "note": "In the model all sites are alike, and each fragment and top has the best place that was found, so on this face every site can act as the step's edge, and the terraces have no paths of their own. As the precursor lands, a ligand already lets go of much of its hold on the metal, so its binding includes that, and its first barriers aren't those of the whole molecule. Whether a search finds such a form is partly chance, and can make similar precursors' binding differ by over 2 eV. The precursor's carbon has no sink in the model's main runs, so any that stays shuts the face, and limits the growth by assumption. A lack of deposition by the precursor alone, or a window's upper end, is therefore no sign that it's stable. In the other limit, if its carbon can also become graphite with no barrier, which may be too easy, the precursor alone first goes on depositing at 300 °C in rev-vdW-DF2. Only bare C atoms and chains become graphite, so any other fragments can jam the face, and delay that by over 100 K.", "rev-vdW-DF2": 0.0, "r²SCAN+rVV10": 0.0, "optB88-vdW": 0.0, "RPBE": 0.0}, {"member": "H2", "note": "In the model all sites are alike, and each fragment and top has the best place that was found, so on this face every site can act as the step's edge, and the terraces have no paths of their own. As the precursor lands, a ligand already lets go of much of its hold on the metal, so its binding includes that, and its first barriers aren't those of the whole molecule. Whether a search finds such a form is partly chance, and can make similar precursors' binding differ by over 2 eV. The precursor's carbon has no sink in the model's main runs, so any that stays shuts the face, and limits the growth by assumption. A lack of deposition by the precursor alone, or a window's upper end, is therefore no sign that it's stable. In the other limit, if its carbon can also become graphite with no barrier, which may be too easy, the precursor alone first goes on depositing at 300 °C in rev-vdW-DF2. Only bare C atoms and chains become graphite, so any other fragments can jam the face, and delay that by over 100 K.", "rev-vdW-DF2": 0.0, "r²SCAN+rVV10": 0.0, "optB88-vdW": 0.0, "RPBE": 0.0}, {"member": "H2O", "note": "With shared crowding, 25 K. The precursor's own deposition leaves 100 K of rev-vdW-DF2's window if its carbon can also become graphite with no barrier. At 300 °C rev-vdW-DF2 favours solid C after Ru(C2H5)Cp(CO)2, by 0.07 eV an atom; and RuO2 after H2O, by 0.13 eV an atom. The model keeps such atoms on top, for another dose to remove, so a real film may be less pure, or that solid. In the model all sites are alike, and each fragment and top has the best place that was found, so on this face every site can act as the step's edge, and the terraces have no paths of their own. As the precursor lands, a ligand already lets go of much of its hold on the metal, so its binding includes that, and its first barriers aren't those of the whole molecule. Whether a search finds such a form is partly chance, and can make similar precursors' binding differ by over 2 eV. The precursor's carbon has no sink in the model's main runs, so any that stays shuts the face, and limits the growth by assumption. A lack of deposition by the precursor alone, or a window's upper end, is therefore no sign that it's stable. In the other limit, if its carbon can also become graphite with no barrier, which may be too easy, the precursor alone first goes on depositing at 300 °C in rev-vdW-DF2. Only bare C atoms and chains become graphite, so any other fragments can jam the face, and delay that by over 100 K.", "rev-vdW-DF2": 225.0, "r²SCAN+rVV10": 175.0, "optB88-vdW": 225.0, "RPBE": 100.0}, {"member": "HCOOH", "note": "With shared crowding, 25 K. The precursor's own deposition leaves 50 K of rev-vdW-DF2's window if its carbon can also become graphite with no barrier. At 325 °C rev-vdW-DF2 favours solid C after Ru(C2H5)Cp(CO)2, by 0.59 eV an atom. The model keeps such atoms on top, for another dose to remove, so a real film may be less pure, or that solid. In the model all sites are alike, and each fragment and top has the best place that was found, so on this face every site can act as the step's edge, and the terraces have no paths of their own. As the precursor lands, a ligand already lets go of much of its hold on the metal, so its binding includes that, and its first barriers aren't those of the whole molecule. Whether a search finds such a form is partly chance, and can make similar precursors' binding differ by over 2 eV. The precursor's carbon has no sink in the model's main runs, so any that stays shuts the face, and limits the growth by assumption. A lack of deposition by the precursor alone, or a window's upper end, is therefore no sign that it's stable. In the other limit, if its carbon can also become graphite with no barrier, which may be too easy, the precursor alone first goes on depositing at 300 °C in rev-vdW-DF2. Only bare C atoms and chains become graphite, so any other fragments can jam the face, and delay that by over 100 K. At 250 °C in rev-vdW-DF2; 225 °C in optB88-vdW the cycles don't settle, but swing, and their mean is given. Such swings need the model's uniform layer, and may not be real.", "rev-vdW-DF2": 175.0, "r²SCAN+rVV10": 125.0, "optB88-vdW": 200.0, "RPBE": 250.0}, {"member": "N2H4", "note": "In the model all sites are alike, and each fragment and top has the best place that was found, so on this face every site can act as the step's edge, and the terraces have no paths of their own. As the precursor lands, a ligand already lets go of much of its hold on the metal, so its binding includes that, and its first barriers aren't those of the whole molecule. Whether a search finds such a form is partly chance, and can make similar precursors' binding differ by over 2 eV. The precursor's carbon has no sink in the model's main runs, so any that stays shuts the face, and limits the growth by assumption. A lack of deposition by the precursor alone, or a window's upper end, is therefore no sign that it's stable. In the other limit, if its carbon can also become graphite with no barrier, which may be too easy, the precursor alone first goes on depositing at 300 °C in rev-vdW-DF2. Only bare C atoms and chains become graphite, so any other fragments can jam the face, and delay that by over 100 K.", "rev-vdW-DF2": 0.0, "r²SCAN+rVV10": 0.0, "optB88-vdW": 0.0, "RPBE": 25.0}, {"member": "NH3", "note": "In the model all sites are alike, and each fragment and top has the best place that was found, so on this face every site can act as the step's edge, and the terraces have no paths of their own. As the precursor lands, a ligand already lets go of much of its hold on the metal, so its binding includes that, and its first barriers aren't those of the whole molecule. Whether a search finds such a form is partly chance, and can make similar precursors' binding differ by over 2 eV. The precursor's carbon has no sink in the model's main runs, so any that stays shuts the face, and limits the growth by assumption. A lack of deposition by the precursor alone, or a window's upper end, is therefore no sign that it's stable. In the other limit, if its carbon can also become graphite with no barrier, which may be too easy, the precursor alone first goes on depositing at 300 °C in rev-vdW-DF2. Only bare C atoms and chains become graphite, so any other fragments can jam the face, and delay that by over 100 K.", "rev-vdW-DF2": 0.0, "r²SCAN+rVV10": 0.0, "optB88-vdW": 0.0, "RPBE": 25.0}, {"member": "O2", "note": "With shared crowding, 25 K. The precursor's own deposition leaves 125 K of rev-vdW-DF2's window if its carbon can also become graphite with no barrier. At 300 °C rev-vdW-DF2 favours solid C after Ru(C2H5)Cp(CO)2, by 0.06 eV an atom; and RuO2 after O2, by 0.68 eV an atom. The model keeps such atoms on top, for another dose to remove, so a real film may be less pure, or that solid. In the model all sites are alike, and each fragment and top has the best place that was found, so on this face every site can act as the step's edge, and the terraces have no paths of their own. As the precursor lands, a ligand already lets go of much of its hold on the metal, so its binding includes that, and its first barriers aren't those of the whole molecule. Whether a search finds such a form is partly chance, and can make similar precursors' binding differ by over 2 eV. The precursor's carbon has no sink in the model's main runs, so any that stays shuts the face, and limits the growth by assumption. A lack of deposition by the precursor alone, or a window's upper end, is therefore no sign that it's stable. In the other limit, if its carbon can also become graphite with no barrier, which may be too easy, the precursor alone first goes on depositing at 300 °C in rev-vdW-DF2. Only bare C atoms and chains become graphite, so any other fragments can jam the face, and delay that by over 100 K. RuO2 or RuO3 leaves as fast as its vapour pressure in the model allows at 550 to 650 °C in rev-vdW-DF2; 600 to 650 °C in r²SCAN+rVV10; 525 to 650 °C in optB88-vdW; 400 to 575 °C in RPBE. That rate is an upper bound, and the pressure can be several powers of ten off, so any etching, onset or end of growth there is unsure. Up to 400 °C the film is etched as RuO4 in only some functionals (275 to 400 °C in RPBE), so that may be their error. Near or below the simulated amounts of O*, DFT's layers rebuild the face or react, so their saturation is unsure, and a real face may go on reacting.", "rev-vdW-DF2": 250.0, "r²SCAN+rVV10": 225.0, "optB88-vdW": 225.0, "RPBE": 75.0}, {"member": "O2 and then H2", "note": "With shared crowding, 200 K. The precursor's own deposition leaves 150 K of rev-vdW-DF2's window if its carbon can also become graphite with no barrier. At 275 °C rev-vdW-DF2 favours solid C after Ru(C2H5)Cp(CO)2, by 0.56 eV an atom; and RuO2 after O2, by 0.70 eV an atom. The model keeps such atoms on top, for another dose to remove, so a real film may be less pure, or that solid. In the model all sites are alike, and each fragment and top has the best place that was found, so on this face every site can act as the step's edge, and the terraces have no paths of their own. As the precursor lands, a ligand already lets go of much of its hold on the metal, so its binding includes that, and its first barriers aren't those of the whole molecule. Whether a search finds such a form is partly chance, and can make similar precursors' binding differ by over 2 eV. The precursor's carbon has no sink in the model's main runs, so any that stays shuts the face, and limits the growth by assumption. A lack of deposition by the precursor alone, or a window's upper end, is therefore no sign that it's stable. In the other limit, if its carbon can also become graphite with no barrier, which may be too easy, the precursor alone first goes on depositing at 300 °C in rev-vdW-DF2. Only bare C atoms and chains become graphite, so any other fragments can jam the face, and delay that by over 100 K. RuO2 or RuO3 leaves as fast as its vapour pressure in the model allows at 550 to 650 °C in rev-vdW-DF2; 600 to 650 °C in r²SCAN+rVV10; 525 to 650 °C in optB88-vdW; 400 to 575 °C in RPBE. That rate is an upper bound, and the pressure can be several powers of ten off, so any etching, onset or end of growth there is unsure. Up to 400 °C the film is etched as RuO4 in only some functionals (275 to 400 °C in RPBE), so that may be their error.", "rev-vdW-DF2": 275.0, "r²SCAN+rVV10": 250.0, "optB88-vdW": 250.0, "RPBE": 100.0}, {"member": "O3", "note": "With shared crowding, 25 K. The precursor's own deposition leaves 125 K of rev-vdW-DF2's window if its carbon can also become graphite with no barrier. At 300 °C rev-vdW-DF2 favours solid C after Ru(C2H5)Cp(CO)2, by 0.06 eV an atom; and RuO2 after O3, by 0.68 eV an atom. The model keeps such atoms on top, for another dose to remove, so a real film may be less pure, or that solid. In the model all sites are alike, and each fragment and top has the best place that was found, so on this face every site can act as the step's edge, and the terraces have no paths of their own. As the precursor lands, a ligand already lets go of much of its hold on the metal, so its binding includes that, and its first barriers aren't those of the whole molecule. Whether a search finds such a form is partly chance, and can make similar precursors' binding differ by over 2 eV. The precursor's carbon has no sink in the model's main runs, so any that stays shuts the face, and limits the growth by assumption. A lack of deposition by the precursor alone, or a window's upper end, is therefore no sign that it's stable. In the other limit, if its carbon can also become graphite with no barrier, which may be too easy, the precursor alone first goes on depositing at 300 °C in rev-vdW-DF2. Only bare C atoms and chains become graphite, so any other fragments can jam the face, and delay that by over 100 K. RuO2 or RuO3 leaves as fast as its vapour pressure in the model allows at 550 to 650 °C in rev-vdW-DF2; 600 to 650 °C in r²SCAN+rVV10; 525 to 650 °C in optB88-vdW; 400 to 600 °C in RPBE. That rate is an upper bound, and the pressure can be several powers of ten off, so any etching, onset or end of growth there is unsure. Up to 400 °C the film is etched as RuO4 in only some functionals (275 to 400 °C in RPBE), so that may be their error. Near or below the simulated amounts of O*, DFT's layers rebuild the face or react, so their saturation is unsure, and a real face may go on reacting.", "rev-vdW-DF2": 250.0, "r²SCAN+rVV10": 225.0, "optB88-vdW": 225.0, "RPBE": 75.0}, {"member": "O3 and then H2", "note": "With shared crowding, 200 K. The precursor's own deposition leaves 150 K of rev-vdW-DF2's window if its carbon can also become graphite with no barrier. At 275 °C rev-vdW-DF2 favours solid C after Ru(C2H5)Cp(CO)2, by 0.56 eV an atom; and RuO2 after O3, by 0.70 eV an atom. The model keeps such atoms on top, for another dose to remove, so a real film may be less pure, or that solid. In the model all sites are alike, and each fragment and top has the best place that was found, so on this face every site can act as the step's edge, and the terraces have no paths of their own. As the precursor lands, a ligand already lets go of much of its hold on the metal, so its binding includes that, and its first barriers aren't those of the whole molecule. Whether a search finds such a form is partly chance, and can make similar precursors' binding differ by over 2 eV. The precursor's carbon has no sink in the model's main runs, so any that stays shuts the face, and limits the growth by assumption. A lack of deposition by the precursor alone, or a window's upper end, is therefore no sign that it's stable. In the other limit, if its carbon can also become graphite with no barrier, which may be too easy, the precursor alone first goes on depositing at 300 °C in rev-vdW-DF2. Only bare C atoms and chains become graphite, so any other fragments can jam the face, and delay that by over 100 K. RuO2 or RuO3 leaves as fast as its vapour pressure in the model allows at 550 to 650 °C in rev-vdW-DF2; 600 to 650 °C in r²SCAN+rVV10; 525 to 650 °C in optB88-vdW; 400 to 600 °C in RPBE. That rate is an upper bound, and the pressure can be several powers of ten off, so any etching, onset or end of growth there is unsure. Up to 400 °C the film is etched as RuO4 in only some functionals (275 to 400 °C in RPBE), so that may be their error.", "rev-vdW-DF2": 275.0, "r²SCAN+rVV10": 250.0, "optB88-vdW": 250.0, "RPBE": 125.0}], "agreement": {"margin": 25.0, "all methods but RPBE": {"on_each_member's_sign": {"agree": 6, "disagree": 0, "too_close_to_tell": 4}, "on_each_pair's_order": {"agree": 26, "disagree": 0, "too_close_to_tell": 19}}, "all methods": {"on_each_member's_sign": {"agree": 6, "disagree": 0, "too_close_to_tell": 4}, "on_each_pair's_order": {"agree": 24, "disagree": 5, "too_close_to_tell": 16}}, "r²SCAN+rVV10 against rev-vdW-DF2": {"on_each_member's_sign": {"agree": 6, "disagree": 0, "too_close_to_tell": 4}, "on_each_pair's_order": {"agree": 31, "disagree": 0, "too_close_to_tell": 14}, "mean_difference": -20.0, "mean_absolute_difference_as_percent_of_the_mean_size": 13.8, "mean_absolute_difference_in_changes_between_members_as_percent_of_their_mean_size": 15.5}, "optB88-vdW against rev-vdW-DF2": {"on_each_member's_sign": {"agree": 6, "disagree": 0, "too_close_to_tell": 4}, "on_each_pair's_order": {"agree": 26, "disagree": 0, "too_close_to_tell": 19}, "mean_difference": -7.5, "mean_absolute_difference_as_percent_of_the_mean_size": 8.6, "mean_absolute_difference_in_changes_between_members_as_percent_of_their_mean_size": 12.8}, "RPBE against rev-vdW-DF2": {"on_each_member's_sign": {"agree": 6, "disagree": 0, "too_close_to_tell": 4}, "on_each_pair's_order": {"agree": 24, "disagree": 5, "too_close_to_tell": 16}, "mean_difference": -67.5, "mean_absolute_difference_as_percent_of_the_mean_size": 63.8, "mean_absolute_difference_in_changes_between_members_as_percent_of_their_mean_size": 81.0}}}]}